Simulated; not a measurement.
{"series": "Pairs of Ga on a site of As with a defect on a site of As in zinc-blende GaAs, at the charge +1", "what_changes": "the partner", "about": "These values are gathered from the members' own records, and the series may have further members that aren't given here. A pair of members is compared in the methods that have both. The methods disagree on it if two put it in opposite orders, each by more than any stated margin, and it's otherwise too close to tell if one is within that margin. Signs are counted likewise. A percentage is null where the mean size is within the margin. Agreement between methods doesn't show that they're right.", "quantities": [{"quantity": "the relaxation volume with the Fermi level tied to the conduction band's edge, in Å³", "methods_and_checks": ["Plane-wave PAW DFT, from supercells' stresses, with each method on its own lattice. Against measurements, and as a share of their mean size, HSE06 missed the volumes of 12 dopants in Si, Ge, GaAs and diamond by 20% on average, the pressure shifts of 16 levels in Si, Ge, GaAs and InP by 19%, and the traceless dipoles of 6 defects in Si and diamond by 26%, with every clear sign right. Most of those levels' shifts are largely the band's own. No other host was checked, and so no oxide or nitride."], "members": [{"member": "C on a site of As", "HSE06": 4.4, "DD-r²SCAN": 1.1, "r²SCAN": -2.2, "HSEsol": 1.9}, {"member": "O on a site of As", "HSE06": 13.4, "DD-r²SCAN": 9.2, "r²SCAN": 8.5}, {"member": "S on a site of As", "HSE06": 22.1, "DD-r²SCAN": 20.6, "r²SCAN": 19.9}, {"member": "Se on a site of As", "HSE06": 31.2, "DD-r²SCAN": 28.3, "HSEsol": 28.1}, {"member": "Si on a site of As", "HSE06": 28.4, "DD-r²SCAN": 24.4, "r²SCAN": 22.4}, {"member": "Te on a site of As", "HSE06": 40.7, "DD-r²SCAN": 38.5, "r²SCAN": 36.5}, {"member": "a vacancy of As", "HSE06": 43.0, "DD-r²SCAN": 40.3, "r²SCAN": 39.7}], "agreement": {"margin": 0.7, "all methods": {"on_each_member's_sign": {"agree": 6, "disagree": 1}, "on_each_pair's_order": {"agree": 21, "disagree": 0}}, "DD-r²SCAN against HSE06": {"on_each_member's_sign": {"agree": 7, "disagree": 0}, "on_each_pair's_order": {"agree": 21, "disagree": 0}, "mean_difference": -2.97, "mean_absolute_difference_as_percent_of_the_mean_size": 11.4, "mean_absolute_difference_in_changes_between_members_as_percent_of_their_mean_size": 6.9}, "r²SCAN against HSE06": {"on_each_member's_sign": {"agree": 5, "disagree": 1}, "on_each_pair's_order": {"agree": 15, "disagree": 0}, "mean_difference": -4.53, "mean_absolute_difference_as_percent_of_the_mean_size": 17.9, "mean_absolute_difference_in_changes_between_members_as_percent_of_their_mean_size": 11.0}, "HSEsol against HSE06": {"on_each_member's_sign": {"agree": 2, "disagree": 0}, "on_each_pair's_order": {"agree": 1, "disagree": 0}, "mean_difference": -2.8, "mean_absolute_difference_as_percent_of_the_mean_size": 15.7, "mean_absolute_difference_in_changes_between_members_as_percent_of_their_mean_size": 2.2}}}]}